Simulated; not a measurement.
{"series": "Adsorption of compounds of Ti on a free monolayer of h-BN", "what_changes": "the ligands", "about": "These values are gathered from the members' own records, and the series may have further members that aren't given here. A pair of members is compared in the methods that have both. The methods disagree on it if two put it in opposite orders, each by more than any stated margin, and it's otherwise too close to tell if one is within that margin. Signs are counted likewise. A percentage is null where the mean size is within the margin. Agreement between methods doesn't show that they're right.", "quantities": [{"quantity": "adsorption energy, in eV", "methods_and_checks": ["Plane-wave PAW DFT, with one adsorbate in a periodic slab's cell. A learned potential proposed the poses, r²SCAN+rVV10 relaxed the best, and the other functionals took its lowest structure, which they relaxed again on metals and left as it was elsewhere, so another form may be lower in them. Each value is for the lowest structure found in which the adsorbate stays whole, counted from the clean slab and the free adsorbate, and is negative for binding. A member that reacted in every start, or in effect in its lowest structure, is missing. Reactions weren't searched for and no barrier was calculated, so a member with no remark on a lower product may be only metastable too. Members can also differ in their cell, as each one's coverage shows, and unlike surfaces in their slab's thickness and in how fully they're ended."], "members": [{"member": "TiCl4", "note": "0.7 per nm²; no bond to the surface; its class is unchecked against measurements", "r²SCAN+rVV10": -0.39, "rev-vdW-DF2": -0.36, "RPBE-D3": -0.38, "HSE06-D3": -0.49, "ωB97M-V": -0.45}, {"member": "Ti(NMe2)4", "note": "0.7 per nm²; no bond to the surface; its class is unchecked against measurements", "r²SCAN+rVV10": -0.62, "rev-vdW-DF2": -0.57, "RPBE-D3": -0.61, "HSE06-D3": -0.68, "ωB97M-V": -0.74}, {"member": "Ti(OiPr)4", "note": "0.7 per nm²; no bond to the surface; its class is unchecked against measurements", "r²SCAN+rVV10": -0.89, "rev-vdW-DF2": -0.83, "RPBE-D3": -0.87, "HSE06-D3": -0.97, "ωB97M-V": -1.07}], "agreement": {"margin": 0.05, "all methods": {"on_each_member's_sign": {"agree": 3, "disagree": 0}, "on_each_pair's_order": {"agree": 3, "disagree": 0}}, "rev-vdW-DF2 against r²SCAN+rVV10": {"on_each_member's_sign": {"agree": 3, "disagree": 0}, "on_each_pair's_order": {"agree": 3, "disagree": 0}, "mean_difference": 0.0467, "mean_absolute_difference_as_percent_of_the_mean_size": 7.4, "mean_absolute_difference_in_changes_between_members_as_percent_of_their_mean_size": 6.0}, "RPBE-D3 against r²SCAN+rVV10": {"on_each_member's_sign": {"agree": 3, "disagree": 0}, "on_each_pair's_order": {"agree": 3, "disagree": 0}, "mean_difference": 0.0133, "mean_absolute_difference_as_percent_of_the_mean_size": 2.1, "mean_absolute_difference_in_changes_between_members_as_percent_of_their_mean_size": 2.0}, "HSE06-D3 against r²SCAN+rVV10": {"on_each_member's_sign": {"agree": 3, "disagree": 0}, "on_each_pair's_order": {"agree": 3, "disagree": 0}, "mean_difference": -0.08, "mean_absolute_difference_as_percent_of_the_mean_size": 12.6, "mean_absolute_difference_in_changes_between_members_as_percent_of_their_mean_size": 8.0}, "ωB97M-V against r²SCAN+rVV10": {"on_each_member's_sign": {"agree": 3, "disagree": 0}, "on_each_pair's_order": {"agree": 3, "disagree": 0}, "mean_difference": -0.12, "mean_absolute_difference_as_percent_of_the_mean_size": 18.9, "mean_absolute_difference_in_changes_between_members_as_percent_of_their_mean_size": 24.0}}}]}